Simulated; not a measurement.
{"series": "Adsorption of light diatomic gases on W(110), with half a layer of O in threefold hollows (2×1)", "what_changes": "the molecule", "about": "These values are gathered from the members' own records, and the series may have further members that aren't given here. A pair of members is compared in the methods that have both. The methods disagree on it if two put it in opposite orders, each by more than any stated margin, and it's otherwise too close to tell if one is within that margin. Signs are counted likewise. A percentage is null where the mean size is within the margin. Agreement between methods doesn't show that they're right.", "quantities": [{"quantity": "adsorption energy, in eV", "methods_and_checks": ["Plane-wave PAW DFT, with one adsorbate in a periodic slab's cell. A learned potential proposed the poses, r²SCAN+rVV10 relaxed the best, and the other functionals took its lowest structure, which they relaxed again on metals and left as it was elsewhere, so another form may be lower in them. Each value is for the lowest structure found in which the adsorbate stays whole, counted from the clean slab and the free adsorbate, and is negative for binding. A member that reacted in every start, or in effect in its lowest structure, is missing. Reactions weren't searched for and no barrier was calculated, so a member with no remark on a lower product may be only metastable too. Members can also differ in their cell, as each one's coverage shows, and unlike surfaces in their slab's thickness and in how fully they're ended."], "members": [{"member": "H2", "note": "0.9 per nm²; no bond to the surface; the search also met a lower product of a reaction, at -1.09 eV in r²SCAN+rVV10; its class is unchecked against measurements", "r²SCAN+rVV10": -0.06, "rev-vdW-DF2": -0.06, "vdW-DF2": -0.06}, {"member": "N2", "note": "0.9 per nm²; N bonded to the surface's W at 2.13 Å; its class is unchecked against measurements", "r²SCAN+rVV10": -0.37, "rev-vdW-DF2": -0.33, "vdW-DF2": -0.09, "RPBE": 0.1}, {"member": "CO", "note": "0.9 per nm²; C bonded to the surface's W at 2.01 Å; its class is unchecked against measurements", "r²SCAN+rVV10": -1.49, "rev-vdW-DF2": -1.37, "vdW-DF2": -0.91, "RPBE": -0.97}, {"member": "NO", "note": "0.9 per nm²; N bonded to the surface's W at 2.00 Å; its class is unchecked against measurements", "r²SCAN+rVV10": -3.05, "rev-vdW-DF2": -2.91, "RPBE": -2.1}, {"member": "O2", "note": "0.9 per nm²; O bonded to the surface's W at 1.99 Å; the search also met a lower product of a reaction, at -8.16 eV in r²SCAN+rVV10; its class is unchecked against measurements; its own record has a doubt", "r²SCAN+rVV10": -3.16}], "agreement": {"margin": 0.05, "all methods": {"on_each_member's_sign": {"agree": 3, "disagree": 1}, "on_each_pair's_order": {"agree": 5, "disagree": 0, "too_close_to_tell": 1}}, "rev-vdW-DF2 against r²SCAN+rVV10": {"on_each_member's_sign": {"agree": 4, "disagree": 0}, "on_each_pair's_order": {"agree": 6, "disagree": 0}, "mean_difference": 0.075, "mean_absolute_difference_as_percent_of_the_mean_size": 6.0, "mean_absolute_difference_in_changes_between_members_as_percent_of_their_mean_size": 5.0}, "vdW-DF2 against r²SCAN+rVV10": {"on_each_member's_sign": {"agree": 3, "disagree": 0}, "on_each_pair's_order": {"agree": 2, "disagree": 0, "too_close_to_tell": 1}, "mean_difference": 0.287, "mean_absolute_difference_as_percent_of_the_mean_size": 44.8, "mean_absolute_difference_in_changes_between_members_as_percent_of_their_mean_size": 40.6}, "RPBE against r²SCAN+rVV10": {"on_each_member's_sign": {"agree": 2, "disagree": 1}, "on_each_pair's_order": {"agree": 3, "disagree": 0}, "mean_difference": 0.647, "mean_absolute_difference_as_percent_of_the_mean_size": 39.5, "mean_absolute_difference_in_changes_between_members_as_percent_of_their_mean_size": 17.9}}}]}